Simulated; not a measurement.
{"series": "The (110) films of IrAl (CsCl type), with O on the upper face", "what_changes": "the thickness", "about": "These values are gathered from the members' own records, and the series may have further members that aren't given here. A pair of members is compared in the methods that have both. The methods disagree on it if two put it in opposite orders, each by more than any stated margin, and it's otherwise too close to tell if one is within that margin. Signs are counted likewise. A percentage is null where the mean size is within the margin. Agreement between methods doesn't show that they're right.", "quantities": [{"quantity": "the ballistic conductance per area along [001], in 1/(fΩ m²)", "methods_and_checks": ["Plane-wave DFT in VASP, for perfect, free-standing cuts through the crystal, relaxed in r²SCAN, and scaled to each other method's lattice. The cover has one atom in each repeat of the bare film, or 7.9 per nm². It's perfectly ordered, so it changes the bands but scatters nothing. Its atoms lie 3.0 Å apart, in rows that are 4.2 Å apart and run at 0° to [001] and 90° to [1-10]. PBEsol+SOC has spin–orbit coupling. Sizes are nominal. The ballistic conductance counts the open channels at 300 K, and isn't a resistivity. It hasn't been checked against measurements."], "members": [{"member": "0.64 nm, of Al3Ir3O", "r²SCAN": 0.89, "PBEsol": 0.894, "RPBE": 0.866, "PBEsol+SOC": 0.889}, {"member": "1.06 nm, of Al5Ir5O", "r²SCAN": 0.736, "PBEsol": 0.747, "RPBE": 0.727, "PBEsol+SOC": 0.728}], "agreement": {"margin": 0.01, "all methods": {"on_each_member's_sign": {"agree": 2, "disagree": 0}, "on_each_pair's_order": {"agree": 1, "disagree": 0}}, "PBEsol against r²SCAN": {"on_each_member's_sign": {"agree": 2, "disagree": 0}, "on_each_pair's_order": {"agree": 1, "disagree": 0}, "mean_difference": 0.0075, "mean_absolute_difference_as_percent_of_the_mean_size": 0.9, "mean_absolute_difference_in_changes_between_members_as_percent_of_their_mean_size": 4.5}, "RPBE against r²SCAN": {"on_each_member's_sign": {"agree": 2, "disagree": 0}, "on_each_pair's_order": {"agree": 1, "disagree": 0}, "mean_difference": -0.0165, "mean_absolute_difference_as_percent_of_the_mean_size": 2.0, "mean_absolute_difference_in_changes_between_members_as_percent_of_their_mean_size": 9.7}, "PBEsol+SOC against r²SCAN": {"on_each_member's_sign": {"agree": 2, "disagree": 0}, "on_each_pair's_order": {"agree": 1, "disagree": 0}, "mean_difference": -0.0045, "mean_absolute_difference_as_percent_of_the_mean_size": 0.6, "mean_absolute_difference_in_changes_between_members_as_percent_of_their_mean_size": 4.5}}}, {"quantity": "the ballistic conductance per area along [1-10], in 1/(fΩ m²)", "methods_and_checks": ["Plane-wave DFT in VASP, for perfect, free-standing cuts through the crystal, relaxed in r²SCAN, and scaled to each other method's lattice. The cover has one atom in each repeat of the bare film, or 7.9 per nm². It's perfectly ordered, so it changes the bands but scatters nothing. Its atoms lie 3.0 Å apart, in rows that are 4.2 Å apart and run at 0° to [001] and 90° to [1-10]. PBEsol+SOC has spin–orbit coupling. Sizes are nominal. The ballistic conductance counts the open channels at 300 K, and isn't a resistivity. It hasn't been checked against measurements."], "members": [{"member": "0.64 nm, of Al3Ir3O", "r²SCAN": 0.475, "PBEsol": 0.481, "RPBE": 0.465, "PBEsol+SOC": 0.426}, {"member": "1.06 nm, of Al5Ir5O", "r²SCAN": 0.291, "PBEsol": 0.293, "RPBE": 0.291, "PBEsol+SOC": 0.28}], "agreement": {"margin": 0.009, "all methods": {"on_each_member's_sign": {"agree": 2, "disagree": 0}, "on_each_pair's_order": {"agree": 1, "disagree": 0}}, "PBEsol against r²SCAN": {"on_each_member's_sign": {"agree": 2, "disagree": 0}, "on_each_pair's_order": {"agree": 1, "disagree": 0}, "mean_difference": 0.004, "mean_absolute_difference_as_percent_of_the_mean_size": 1.0, "mean_absolute_difference_in_changes_between_members_as_percent_of_their_mean_size": 2.2}, "RPBE against r²SCAN": {"on_each_member's_sign": {"agree": 2, "disagree": 0}, "on_each_pair's_order": {"agree": 1, "disagree": 0}, "mean_difference": -0.005, "mean_absolute_difference_as_percent_of_the_mean_size": 1.3, "mean_absolute_difference_in_changes_between_members_as_percent_of_their_mean_size": 5.4}, "PBEsol+SOC against r²SCAN": {"on_each_member's_sign": {"agree": 2, "disagree": 0}, "on_each_pair's_order": {"agree": 1, "disagree": 0}, "mean_difference": -0.03, "mean_absolute_difference_as_percent_of_the_mean_size": 7.8, "mean_absolute_difference_in_changes_between_members_as_percent_of_their_mean_size": 20.7}}}, {"quantity": "the adsorption energy over half a molecule, in eV", "methods_and_checks": ["Plane-wave DFT in VASP, for perfect, free-standing cuts through the crystal, relaxed in r²SCAN, and scaled to each other method's lattice. The cover has one atom in each repeat of the bare film, or 7.9 per nm². It's perfectly ordered, so it changes the bands but scatters nothing. Its atoms lie 3.0 Å apart, in rows that are 4.2 Å apart and run at 0° to [001] and 90° to [1-10]. PBEsol+SOC has spin–orbit coupling. Sizes are nominal. The ballistic conductance counts the open channels at 300 K, and isn't a resistivity. It hasn't been checked against measurements."], "members": [{"member": "0.64 nm, of Al3Ir3O", "r²SCAN": -3.07, "PBEsol": -2.97, "RPBE": -2.59}, {"member": "1.06 nm, of Al5Ir5O", "r²SCAN": -3.1, "PBEsol": -3.0, "RPBE": -2.62}], "agreement": {"margin": 0.03, "all methods": {"on_each_member's_sign": {"agree": 2, "disagree": 0}, "on_each_pair's_order": {"agree": 0, "disagree": 0, "too_close_to_tell": 1}}, "PBEsol against r²SCAN": {"on_each_member's_sign": {"agree": 2, "disagree": 0}, "on_each_pair's_order": {"agree": 0, "disagree": 0, "too_close_to_tell": 1}, "mean_difference": 0.1, "mean_absolute_difference_as_percent_of_the_mean_size": 3.2, "mean_absolute_difference_in_changes_between_members_as_percent_of_their_mean_size": 0.0}, "RPBE against r²SCAN": {"on_each_member's_sign": {"agree": 2, "disagree": 0}, "on_each_pair's_order": {"agree": 0, "disagree": 0, "too_close_to_tell": 1}, "mean_difference": 0.48, "mean_absolute_difference_as_percent_of_the_mean_size": 15.6, "mean_absolute_difference_in_changes_between_members_as_percent_of_their_mean_size": 0.0}}}]}